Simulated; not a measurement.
{"material": "Pm-3m ThTe(100) on Fd-3m MgRh₂O₄(100)", "family": "metals on semiconductors and insulators", "design": {"substrate": "MgRh2O4", "film": "ThTe", "fit": 1}, "method": "One abrupt interface between two stoichiometric slabs in vacuum, at 0 K, with the film strained to the substrate. Indices are on the axes of each space group's standard setting. Each crystal was relaxed beforehand in r²SCAN+rVV10 in VASP. The learned potential PET-MAD ranked its faces and endings, and with D3 chose the arrangement, and but for magnetic metals and some other magnets set the film's thinning and inner displacements and each slab's far face, which DFT holds as they are. r²SCAN+rVV10 in our DFT code (PAW, 480 eV, dipole correction) relaxed up to 6 Å on each side of the interface, and the same atoms of each slab alone, for up to three pairs of endings. The values are those of the pair with the highest work of separation less the cost of its two cuts, which is the potential's less what the bare slabs gain in DFT. Band edges are those of the unstrained bulk crystals in HSE06, plus any spin–orbit shift from r²SCAN in VASP, lined up by the atoms' potentials in each slab's middle, and followed to the interface along any field there.", "check_against_measurements": {"summary": "The barriers were compared with published measurements on 249 pairs, whatever face was measured and with a pair's two barriers related by its measured gap, and were 0.45 eV off for electrons and 0.53 for holes (root mean square), with the largest misses on wide gaps. Their differences between two substrates under one metal beat predicting none, though for electrons only narrowly without the gaps of over 5 eV, but those between two metals on one substrate didn't: they were 0.44 eV off against 0.38, though 70% of those measured at 0.2 eV or more had the right sign. The works were compared with those of 62 pairs, mostly from liquid drops on ceramics or glass and then raised by 28% (the median by which the solid metals' calculated surface energies exceed their liquids' measured surface tensions), and were 0.76 J/m² too high on average, most of all on nitrides, SiC and diamond, and their differences were worse than predicting none (1.04 against 0.54 J/m²). The dipole is unchecked. Where two metals' barriers were calculated to differ by 0.65 eV or more, the measured difference was typically a third of that, so a ranking of metals is the calculation's, and may not hold in real contacts. The 25 electron barriers that were calculated at 0.6 eV or less, with 1.5 eV or more for holes, were 0.5 eV too low on average. About a fifth of the library was added after this comparison: most of its magnets, ordered alloys and semimetals, every crystal of over 24 atoms, and those with Pr, Nd or a noble gas. Eleven electron barriers with those metals, seven of them Cr's, were then 0.77 eV off, or 0.43 without Cr on BN, which was 2.2 eV too low. Three more were stopped unfinished.", "properties": {"electron barrier": {"bar": "missed, with an error in a change of substrate of 0.63 eV, against a bar of 0.40 and 1.31 for predicting no change", "least_change_taken_as_resolved": "0.65 eV"}, "hole barrier": {"bar": "missed, with an error in a change of substrate of 0.80 eV, against a bar of 0.40 and 1.71 for predicting no change", "least_change_taken_as_resolved": "0.8 eV"}}, "failed": {"a barrier's change between two metals on one substrate": "an error of 0.44 eV, against a bar of 0.40 and 0.38 for predicting no change", "work of separation": "an error in a change of 1.04 J/m², against a bar of 0.45 and 0.54 for predicting no change"}}, "known_limit": "Against measurements of liquid metals on crystals with a gap, this method's works of separation did worse than predicting no change. They are those of ideal, clean faces, and can be many times the measured ones, above all on diamond, SiC and nitrides. Our DFT code often warns that a k-mesh, which is shifted off Γ, lacks the crystal's symmetry. For 107 bulk crystals with that warning, the HSE06 gaps were within 0.1 eV of VASP's. Its effect on the slabs is untested.", "warnings": ["Nothing tests how far the two crystals would react in time, or whether this interface could be grown. Other faces, endings or oxygen contents can give very different values."], "caution": "Some of these results are doubtful; see the notes after them.", "substrate": {"formula": "MgRh2O4", "space_group": "Fd-3m", "lattice_lengths_A": [8.526, 8.526, 8.526], "face": "(100)", "cells_in_the_ending": 1, "outer_planes_before_relaxing": "RhO₂, Mg at 1.1 Å, Rh₂O₄ at 2.2 Å (the cut goes through a plane of Rh₂O₄, and leaves it partly filled, with RhO₂)", "on_the_relaxed_bare_face": "each element's outermost atom lies at a depth of 0.0 Å for O, 0.3 Å for Rh and 1.4 Å for Mg", "hse06_gap_eV": 3.12, "r2scan_rvv10_gap_without_spin_orbit_coupling_eV": 1.57, "spin_orbit_coupling_included": true, "bare_ionisation_energy_eV": 6.63, "bare_electron_affinity_eV": 3.51}, "film": {"formula": "ThTe", "space_group": "Pm-3m", "lattice_lengths_A": [3.852, 3.852, 3.852], "face": "(100)", "cells_in_the_ending": 1, "outer_planes_before_relaxing": "Th, Te at 1.9 Å", "on_the_relaxed_bare_face": "each element's outermost atom lies at a depth of 0.0 Å for Th and 1.8 Å for Te", "note": "The lattice lengths are the unstrained crystal's, and the bare levels the strained film's.", "bare_work_function_eV": 3.98}, "fit": "5 cells of ThTe(100) on 2 of MgRh₂O₄(100), with [02-1] along [001], in 72.7 Å² and 184 atoms; the film is strained by −1.0% and −1.0% in the plane and +1.1% along its normal", "values": {"electron_barrier_eV": 0.41, "hole_barrier_eV": 2.71, "work_of_separation_J_per_m2": 8.06, "shortest_distance_across_A": 2.12, "interface_dipole_eV": 0.06}, "standard_errors": {"work_of_separation_J_per_m2": 0.09, "electron_barrier_eV": 0.78, "hole_barrier_eV": 0.78, "interface_dipole_eV": 0.79, "shortest_distance_across_A": 0.05}, "definitions": {"electron_barrier_eV": "The substrate's conduction edge less the Fermi level.", "hole_barrier_eV": "The Fermi level less the substrate's valence edge.", "work_of_separation_J_per_m2": "The energy to part the interface into two relaxed slabs, with the film still strained.", "shortest_distance_across_A": "The shortest distance between an atom of the substrate and one of the film.", "interface_dipole_eV": "How far joining raises the film's levels against the substrate's, from where a common vacuum level puts them.", "standard_errors": "Rough allowances for tied endings, a field in a slab, charge in r²SCAN's bands or a semimetal's gap on the k-mesh. They aren't statistical, and leave out the method's own error."}, "search": ["the learned potential PET-MAD, with D3's dispersion, relaxed 48 placings of 4 pairs of endings, and has a work of separation of 8.12 J/m² for this one", "MgRh₂O₄ ends, before relaxing and in one cell of its face, in RhO₂, Mg at 1.1 Å, Rh₂O₄ at 2.2 Å (the cut goes through a plane of Rh₂O₄, and leaves it partly filled, with RhO₂)", "ThTe ends, before relaxing and in one cell of its face, in Th, Te at 1.9 Å"], "other_endings": ["in the same DFT with MgRh₂O₄ ending in another arrangement of the same planes, which ranks 0.08 J/m² behind: electron barrier 1.95 eV, hole barrier 1.17 eV, dipole −1.49 eV and work of separation 7.87 J/m², with a bare ionisation energy of 6.65 eV for MgRh₂O₄ and Th–O nearest across (its joined cell's furthest atom, of Rh, moved 2.56 Å; less sure, for a field in a slab, states deep in a bare slab's gap, a rearranged joined cell, a rearranged bare slab and the start of a reaction or of mixing)", "another pair of endings ties with the first, in this ranking or in the potential's alone, so its values could have come first"], "bonding": "shortest distance across 2.12 Å (Th–O, the film's atom first); contacts within 1.17 times their covalent radii and 0.7 Å of both atoms' shortest: Th–O 24.8 per nm² at 2.12–2.83 Å, Th–Rh 11.0 per nm² at 2.58–3.03 Å, Te–Rh 5.5 per nm² at 2.69–2.80 Å", "structure": {"cell_A": [[6.029, 6.029, 0.0], [-6.029, 6.029, 0.0], [0.0, 0.0, 48.0]], "symbols": "O Rh O Mg O O Rh Rh O O Mg O O Rh Rh O O Mg O O Rh Rh O O Mg O O Rh Rh O O Mg O O Rh Rh O O Mg O O Rh Rh O O Mg O O Rh Rh O O Mg O O Rh Rh O O Mg O O Rh Rh O O Mg O O Rh Rh O O Mg O Rh O O Rh O Mg O O Rh Rh O O Mg O O Rh Rh O O Mg O O Rh Rh O O Mg O O Rh Rh O O Mg O O Rh Rh O O Mg O O Rh Rh O O Mg O O Rh Rh O O Mg O O Rh Rh O O Mg O O Rh Rh O O Mg O O Rh Rh O O Mg O Rh O Te Th Te Th Te Th Te Th Te Th Te Th Te Th Te Th Te Th Te Th Te Th Te Th Te Th Te Th Te Th", "substrate_atoms": 154, "positions_from_the_learned_potential_A": [[4.65, 6.43, 6.87], [-2.72, 7.6, 7.29], [1.82, 2.65, 7.39], [-0.17, 5.99, 8.27], [3.0, 4.28, 9.35], [-3.02, 7.6, 9.28], [1.51, 2.96, 9.26], [-1.57, 8.97, 9.3], [-0.02, 7.59, 9.37], [-0.03, 10.36, 9.31], [3.0, 5.91, 10.38], [-1.36, 9.04, 11.35], [1.37, 3.01, 11.36], [-0.0, 4.51, 11.4], [-0.0, 1.5, 11.41], [1.37, 6.03, 11.49], [4.63, 6.02, 11.49], [3.01, 3.02, 12.46], [0.0, 1.39, 13.45], [0.0, 4.64, 13.45], [-1.51, 6.03, 13.53], [-4.52, 6.03, 13.53], [3.01, 4.64, 13.62], [-3.01, 7.42, 13.62], [-0.0, 3.01, 14.6], [-4.41, 6.03, 15.58], [-1.62, 6.03, 15.58], [-3.01, 7.54, 15.67], [3.01, 4.52, 15.67], [-1.62, 9.04, 15.75], [1.62, 3.01, 15.75], [0.0, 0.0, 16.73], [3.01, 4.41, 17.72], [-3.01, 7.65, 17.72], [1.51, 3.01, 17.8], [-1.51, 9.04, 17.8], [-0.0, 7.65, 17.88], [-0.0, 10.44, 17.88], [3.01, 6.03, 18.86], [-1.39, 9.04, 19.85], [1.39, 3.01, 19.85], [-0.0, 4.52, 19.93], [0.0, 1.51, 19.93], [1.39, 6.03, 20.01], [-1.39, 6.03, 20.01], [-3.01, 9.04, 21.0], [0.0, 1.39, 21.98], [0.0, 4.64, 21.98], [-1.51, 6.03, 22.06], [1.51, 6.03, 22.06], [3.01, 4.64, 22.14], [-3.01, 7.42, 22.14], [-0.0, 3.01, 23.13], [1.62, 6.03, 24.11], [4.41, 6.03, 24.11], [-3.01, 7.54, 24.19], [3.01, 4.52, 24.19], [-1.62, 9.04, 24.27], [1.62, 3.01, 24.27], [-0.12, 6.04, 25.1], [3.12, 4.46, 26.31], [-2.93, 7.71, 26.21], [1.61, 3.04, 26.37], [-1.37, 9.03, 26.33], [0.17, 7.54, 26.38], [0.14, 10.44, 26.5], [1.84, 6.06, 26.56], [-1.31, 9.27, 28.37], [1.81, 3.04, 28.5], [-0.81, 4.62, 28.4], [0.41, 1.49, 28.69], [2.0, 6.11, 28.5], [4.96, 6.05, 28.62], [3.4, 4.71, 28.3], [-1.33, 4.44, 30.4], [-0.62, 6.39, 31.78], [3.31, 4.65, 30.47], [-1.38, 6.43, 6.87], [3.31, 7.6, 7.29], [1.82, 8.68, 7.39], [5.86, 5.99, 8.27], [-3.03, 4.28, 9.35], [3.01, 7.6, 9.28], [1.51, 8.99, 9.26], [-1.57, 2.94, 9.3], [-0.02, 1.56, 9.37], [-0.03, 4.33, 9.31], [-3.03, 5.91, 10.38], [-1.36, 3.01, 11.35], [1.37, 9.04, 11.36], [-0.0, 10.54, 11.4], [-0.0, 7.53, 11.41], [-4.66, 6.03, 11.49], [-1.39, 6.02, 11.49], [3.01, 9.05, 12.46], [0.0, 7.42, 13.45], [0.0, 10.67, 13.45], [4.52, 6.03, 13.53], [1.51, 6.03, 13.53], [-3.01, 4.64, 13.62], [3.01, 7.42, 13.62], [-0.0, 9.04, 14.6], [1.62, 6.03, 15.58], [4.41, 6.03, 15.58], [3.01, 7.54, 15.67], [-3.01, 4.52, 15.67], [-1.62, 3.01, 15.75], [1.62, 9.04, 15.75], [0.0, 6.03, 16.73], [-3.01, 4.41, 17.72], [3.01, 7.65, 17.72], [1.51, 9.04, 17.8], [-1.51, 3.01, 17.8], [-0.0, 1.62, 17.88], [-0.0, 4.41, 17.88], [-3.01, 6.03, 18.86], [-1.39, 3.01, 19.85], [1.39, 9.04, 19.85], [-0.0, 10.55, 19.93], [-0.0, 7.54, 19.93], [-4.64, 6.03, 20.01], [4.64, 6.03, 20.01], [3.01, 9.04, 21.0], [0.0, 7.42, 21.98], [0.0, 10.67, 21.98], [4.52, 6.03, 22.06], [-4.52, 6.03, 22.06], [-3.01, 4.64, 22.14], [3.01, 7.42, 22.14], [-0.0, 9.04, 23.13], [-4.41, 6.03, 24.11], [-1.62, 6.03, 24.11], [3.01, 7.54, 24.19], [-3.01, 4.52, 24.19], [-1.62, 3.01, 24.27], [1.62, 9.04, 24.27], [-6.01, 6.03, 25.27], [-2.91, 4.38, 26.23], [3.11, 7.64, 26.29], [1.61, 9.04, 26.36], [-1.35, 2.95, 26.27], [0.16, 1.65, 26.31], [0.13, 4.56, 26.44], [-2.83, 6.11, 27.27], [-1.16, 2.69, 28.25], [1.75, 9.11, 28.54], [0.25, 10.51, 28.53], [0.02, 6.86, 28.97], [-4.37, 5.9, 28.44], [-2.11, 6.82, 29.08], [3.24, 7.72, 28.4], [0.33, 10.24, 30.63], [1.46, 1.57, 31.47], [3.42, 7.7, 30.4], [3.14, 6.96, 41.13], [1.94, 9.37, 39.39], [3.15, 6.96, 37.32], [1.95, 9.37, 35.41], [3.13, 6.96, 33.61], [1.39, 8.1, 30.98], [-5.3, 5.76, 41.13], [-0.47, 2.14, 39.39], [-5.29, 5.76, 37.32], [-0.45, 2.14, 35.33], [-5.25, 5.74, 33.57], [4.96, 6.22, 30.95], [1.94, 3.35, 41.13], [0.73, 5.75, 39.39], [1.94, 3.34, 37.32], [0.7, 5.74, 35.31], [1.96, 3.34, 33.51], [0.94, 4.27, 30.28], [-0.48, 8.17, 41.13], [4.35, 4.55, 39.39], [-0.47, 8.17, 37.32], [4.34, 4.58, 35.4], [-0.47, 8.23, 33.65], [-2.03, 8.5, 30.46], [-1.68, 4.55, 41.13], [-2.89, 6.96, 39.39], [-1.68, 4.55, 37.32], [-2.88, 6.95, 35.32], [-1.7, 4.5, 33.54], [-3.38, 5.22, 30.31]], "relaxed_positions_A": [[4.65, 6.43, 6.87], [-2.72, 7.6, 7.29], [1.82, 2.65, 7.39], [-0.17, 5.99, 8.27], [3.0, 4.28, 9.35], [-3.02, 7.6, 9.28], [1.51, 2.96, 9.26], [-1.57, 8.97, 9.3], [-0.02, 7.59, 9.37], [-0.03, 10.36, 9.31], [3.0, 5.91, 10.38], [-1.36, 9.04, 11.35], [1.37, 3.01, 11.36], [-0.0, 4.51, 11.4], [-0.0, 1.5, 11.41], [1.37, 6.03, 11.49], [4.63, 6.02, 11.49], [3.01, 3.02, 12.46], [0.0, 1.39, 13.45], [0.0, 4.64, 13.45], [-1.51, 6.03, 13.53], [-4.52, 6.03, 13.53], [3.01, 4.64, 13.62], [-3.01, 7.42, 13.62], [0.0, 3.01, 14.6], [-4.41, 6.03, 15.58], [-1.62, 6.03, 15.58], [-3.01, 7.54, 15.67], [3.01, 4.52, 15.67], [-1.62, 9.04, 15.75], [1.62, 3.01, 15.75], [0.0, 0.0, 16.73], [3.01, 4.41, 17.72], [-3.01, 7.65, 17.72], [1.51, 3.01, 17.8], [-1.51, 9.04, 17.8], [0.0, 7.65, 17.88], [0.0, 10.44, 17.88], [3.01, 6.03, 18.86], [-1.39, 9.04, 19.85], [1.39, 3.01, 19.85], [0.0, 4.52, 19.93], [0.0, 1.51, 19.93], [1.39, 6.03, 20.01], [-1.39, 6.03, 20.01], [-3.01, 9.04, 21.0], [0.0, 1.39, 21.98], [0.0, 4.64, 21.98], [-1.51, 6.03, 22.06], [1.51, 6.03, 22.06], [3.01, 4.64, 22.14], [-3.01, 7.42, 22.14], [0.0, 3.01, 23.13], [1.62, 6.03, 24.11], [4.41, 6.03, 24.11], [-3.01, 7.54, 24.19], [3.01, 4.52, 24.19], [-1.62, 9.04, 24.27], [1.62, 3.01, 24.27], [-0.13, 6.04, 25.13], [3.12, 4.47, 26.31], [-2.91, 7.7, 26.21], [1.62, 3.03, 26.4], [-1.37, 9.03, 26.34], [0.17, 7.55, 26.38], [0.15, 10.42, 26.49], [1.83, 6.06, 26.58], [-1.31, 9.3, 28.36], [1.82, 3.08, 28.51], [-0.79, 4.58, 28.46], [0.44, 1.5, 28.71], [2.0, 6.13, 28.49], [4.97, 6.06, 28.62], [3.37, 4.72, 28.35], [-1.43, 4.14, 30.35], [-0.31, 6.57, 31.86], [3.36, 4.7, 30.46], [-1.38, 6.43, 6.87], [3.31, 7.6, 7.29], [1.82, 8.68, 7.39], [5.86, 5.99, 8.27], [-3.03, 4.28, 9.35], [3.01, 7.6, 9.28], [1.51, 8.99, 9.26], [-1.57, 2.94, 9.3], [-0.02, 1.56, 9.37], [-0.03, 4.33, 9.31], [-3.03, 5.91, 10.38], [-1.36, 3.01, 11.35], [1.37, 9.04, 11.36], [-0.0, 10.54, 11.4], [-0.0, 7.53, 11.41], [-4.66, 6.03, 11.49], [-1.39, 6.02, 11.49], [3.01, 9.05, 12.46], [0.0, 7.42, 13.45], [0.0, 10.67, 13.45], [4.52, 6.03, 13.53], [1.51, 6.03, 13.53], [-3.01, 4.64, 13.62], [3.01, 7.42, 13.62], [0.0, 9.04, 14.6], [1.62, 6.03, 15.58], [4.41, 6.03, 15.58], [3.01, 7.54, 15.67], [-3.01, 4.52, 15.67], [-1.62, 3.01, 15.75], [1.62, 9.04, 15.75], [0.0, 6.03, 16.73], [-3.01, 4.41, 17.72], [3.01, 7.65, 17.72], [1.51, 9.04, 17.8], [-1.51, 3.01, 17.8], [0.0, 1.62, 17.88], [0.0, 4.41, 17.88], [-3.01, 6.03, 18.86], [-1.39, 3.01, 19.85], [1.39, 9.04, 19.85], [0.0, 10.55, 19.93], [0.0, 7.54, 19.93], [-4.64, 6.03, 20.01], [4.64, 6.03, 20.01], [3.01, 9.04, 21.0], [0.0, 7.42, 21.98], [0.0, 10.67, 21.98], [4.52, 6.03, 22.06], [-4.52, 6.03, 22.06], [-3.01, 4.64, 22.14], [3.01, 7.42, 22.14], [0.0, 9.04, 23.13], [-4.41, 6.03, 24.11], [-1.62, 6.03, 24.11], [3.01, 7.54, 24.19], [-3.01, 4.52, 24.19], [-1.62, 3.01, 24.27], [1.62, 9.04, 24.27], [-6.02, 6.01, 25.29], [-2.9, 4.4, 26.23], [3.13, 7.63, 26.27], [1.62, 9.04, 26.38], [-1.32, 2.94, 26.26], [0.18, 1.64, 26.26], [0.17, 4.59, 26.46], [-2.82, 6.11, 27.36], [-1.12, 2.67, 28.21], [1.69, 9.01, 28.5], [0.27, 10.51, 28.54], [0.06, 6.88, 28.97], [-4.3, 5.88, 28.6], [-2.04, 6.89, 29.12], [3.28, 7.68, 28.39], [0.38, 10.36, 30.63], [1.63, 1.69, 31.58], [3.44, 7.63, 30.35], [3.21, 7.27, 41.14], [2.0, 9.67, 39.4], [3.21, 7.26, 37.34], [2.02, 9.66, 35.39], [3.23, 7.26, 33.61], [1.5, 8.26, 30.94], [-5.23, 6.06, 41.14], [-0.41, 2.44, 39.4], [-5.23, 6.06, 37.34], [-0.37, 2.45, 35.34], [-5.19, 6.02, 33.64], [5.03, 6.28, 30.95], [2.0, 3.65, 41.14], [0.8, 6.06, 39.4], [2.01, 3.65, 37.34], [0.77, 6.06, 35.26], [2.03, 3.62, 33.56], [0.9, 4.33, 30.39], [-0.41, 8.47, 41.14], [4.42, 4.85, 39.4], [-0.4, 8.47, 37.34], [4.39, 4.88, 35.41], [-0.39, 8.58, 33.65], [-1.95, 8.61, 30.49], [-1.62, 4.86, 41.14], [-2.82, 7.26, 39.4], [-1.61, 4.85, 37.34], [-2.79, 7.25, 35.27], [-1.61, 4.8, 33.54], [-3.18, 5.38, 30.51]], "largest_force_eV_per_A": 0.056}, "notes_on_the_results": {"warnings": ["The slab of MgRh₂O₄ carries a field, by which its levels are put 0.79 eV lower at the interface than in its middle. The values are less sure for that.", "Alone, the slab of MgRh₂O₄ has states deep in its gap, as a face that isn't fully reconstructed does. Its bare levels, the dipole and the work may therefore be far from a real surface's, and so may the line-up where the crystals hardly bond.", "The joined cell has rearranged, moving an atom of O in MgRh₂O₄ by 3.3 Å and an atom of Th in ThTe by 2.5 Å, and another search could end elsewhere.", "The crystals have begun to react or mix, and the values include that. These atoms have lost at least half of their shortest bonds to their own crystal, and are bonded to the other: 3 Rh of MgRh₂O₄ (from O to Th), 4 O of MgRh₂O₄ (from Rh to Th), 1 Rh of MgRh₂O₄ (from O to Te) and 5 Th of ThTe (from Te to O)."]}, "run_times": ["structure search with the learned potential PET-MAD and D3 (184 atoms): 754 s on 16 vCPUs (AMD EPYC).", "r²SCAN+rVV10 potentials and edges of a bulk crystal in our DFT code (14 atoms): 6 s on 16 vCPUs (AMD EPYC).", "HSE06 band edges of a bulk crystal in our DFT code (14 atoms): 12 s on 16 vCPUs (AMD EPYC).", "r²SCAN+rVV10 relaxation of a slab in our DFT code, 5 runs (30 to 184 atoms): 51 to 1,137 s each on 16 vCPUs (AMD EPYC).", "r²SCAN+rVV10 single point of a slab in our DFT code, 4 runs (30 to 184 atoms): 65 to 474 s each on 16 vCPUs (AMD EPYC, Intel Xeon).", "r²SCAN+rVV10 single point of a slab in our DFT code (184 atoms): 586 s on 60 vCPUs (Intel Xeon)."]}